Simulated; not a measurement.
{"material": "Pm-3m LaCd(100) on P2₁/c TaON(111)", "family": "metals on semiconductors and insulators", "design": {"substrate": "TaON", "film": "LaCd", "fit": 1}, "method": "One abrupt interface between two stoichiometric slabs in vacuum, at 0 K, with the film strained to the substrate. Indices are on the axes of each space group's standard setting. Each crystal was relaxed beforehand in r²SCAN+rVV10 in VASP. The learned potential PET-MAD ranked its faces and endings, and with D3 chose the arrangement, and but for magnetic metals and some other magnets set the film's thinning and inner displacements and each slab's far face, which DFT holds as they are. r²SCAN+rVV10 in our DFT code (PAW, 480 eV, dipole correction) relaxed up to 6 Å on each side of the interface, and the same atoms of each slab alone, for up to three pairs of endings. The values are those of the pair with the highest work of separation less the cost of its two cuts, which is the potential's less what the bare slabs gain in DFT. Band edges are those of the unstrained bulk crystals in HSE06, plus any spin–orbit shift from r²SCAN in VASP, lined up by the atoms' potentials in each slab's middle, and followed to the interface along any field there.", "check_against_measurements": {"summary": "The barriers were compared with published measurements on 249 pairs, whatever face was measured and with a pair's two barriers related by its measured gap, and were 0.45 eV off for electrons and 0.53 for holes (root mean square), with the largest misses on wide gaps. Their differences between two substrates under one metal beat predicting none, though for electrons only narrowly without the gaps of over 5 eV, but those between two metals on one substrate didn't: they were 0.44 eV off against 0.38, though 70% of those measured at 0.2 eV or more had the right sign. The works were compared with those of 62 pairs, mostly from liquid drops on ceramics or glass and then raised by 28% (the median by which the solid metals' calculated surface energies exceed their liquids' measured surface tensions), and were 0.76 J/m² too high on average, most of all on nitrides, SiC and diamond, and their differences were worse than predicting none (1.04 against 0.54 J/m²). The dipole is unchecked. Where two metals' barriers were calculated to differ by 0.65 eV or more, the measured difference was typically a third of that, so a ranking of metals is the calculation's, and may not hold in real contacts. The 25 electron barriers that were calculated at 0.6 eV or less, with 1.5 eV or more for holes, were 0.5 eV too low on average. About a fifth of the library was added after this comparison: most of its magnets, ordered alloys and semimetals, every crystal of over 24 atoms, and those with Pr, Nd or a noble gas. Eleven electron barriers with those metals, seven of them Cr's, were then 0.77 eV off, or 0.43 without Cr on BN, which was 2.2 eV too low. Three more were stopped unfinished.", "properties": {"electron barrier": {"bar": "missed, with an error in a change of substrate of 0.63 eV, against a bar of 0.40 and 1.31 for predicting no change", "least_change_taken_as_resolved": "0.65 eV"}, "hole barrier": {"bar": "missed, with an error in a change of substrate of 0.80 eV, against a bar of 0.40 and 1.71 for predicting no change", "least_change_taken_as_resolved": "0.8 eV"}}, "failed": {"a barrier's change between two metals on one substrate": "an error of 0.44 eV, against a bar of 0.40 and 0.38 for predicting no change", "work of separation": "an error in a change of 1.04 J/m², against a bar of 0.45 and 0.54 for predicting no change"}}, "known_limit": "Against measurements of liquid metals on crystals with a gap, this method's works of separation did worse than predicting no change. They are those of ideal, clean faces, and can be many times the measured ones, above all on diamond, SiC and nitrides.", "warnings": ["Nothing tests how far the two crystals would react in time, or whether this interface could be grown. Other faces, endings or oxygen contents can give very different values."], "caution": "Some of these results are doubtful; see the notes after them.", "substrate": {"formula": "TaON", "space_group": "P2_1/c", "lattice_lengths_A": [4.957, 5.031, 5.174], "face": "(111)", "cells_in_the_ending": 1, "outer_planes_before_relaxing": "ON, ON at 0.6 Å, Ta₄ at 1.2 Å, ON at 1.7 Å", "on_the_relaxed_bare_face": "each element's outermost atom lies at a depth of 0.0 Å for O, 0.2 Å for N and 0.9 Å for Ta", "hse06_gap_eV": 3.08, "r2scan_rvv10_gap_without_spin_orbit_coupling_eV": 2.31, "spin_orbit_coupling_included": true, "bare_ionisation_energy_eV": 7.37, "bare_electron_affinity_eV": 4.29}, "film": {"formula": "LaCd", "space_group": "Pm-3m", "lattice_lengths_A": [3.905, 3.905, 3.905], "face": "(100)", "cells_in_the_ending": 1, "outer_planes_before_relaxing": "La, Cd at 2.0 Å", "on_the_relaxed_bare_face": "each element's outermost atom lies at a depth of 0.0 Å for La and 1.8 Å for Cd", "note": "The lattice lengths are the unstrained crystal's, and the bare levels the strained film's.", "bare_work_function_eV": 2.84}, "fit": "6 cells of LaCd(100) on 2 of TaON(111), with [010] along [10-1], in 92.8 Å² and 204 atoms; the film is strained by +2.8% and −1.3% in the plane and −1.4% along its normal", "values": {"electron_barrier_eV": 0.13, "hole_barrier_eV": 2.94, "work_of_separation_J_per_m2": 2.38, "shortest_distance_across_A": 2.34, "interface_dipole_eV": -1.59}, "standard_errors": {"electron_barrier_eV": 0.2, "hole_barrier_eV": 0.2, "interface_dipole_eV": 0.2}, "definitions": {"electron_barrier_eV": "The substrate's conduction edge less the Fermi level.", "hole_barrier_eV": "The Fermi level less the substrate's valence edge.", "work_of_separation_J_per_m2": "The energy to part the interface into two relaxed slabs, with the film still strained.", "shortest_distance_across_A": "The shortest distance between an atom of the substrate and one of the film.", "interface_dipole_eV": "How far joining raises the film's levels against the substrate's, from where a common vacuum level puts them.", "standard_errors": "Rough allowances for tied endings, a field in a slab, charge in r²SCAN's bands or a semimetal's gap on the k-mesh. They aren't statistical, and leave out the method's own error."}, "search": ["the learned potential PET-MAD, with D3's dispersion, relaxed 32 placings of 2 pairs of endings, and has a work of separation of 2.40 J/m² for this one", "TaON ends, before relaxing and in one cell of its face, in ON, ON at 0.6 Å, Ta₄ at 1.2 Å, ON at 1.7 Å", "LaCd ends, before relaxing and in one cell of its face, in La, Cd at 2.0 Å"], "other_endings": ["in the same DFT with LaCd ending in Cd, La at 2.0 Å, which ranks 1.16 J/m² behind: electron barrier 0.23 eV, hole barrier 2.85 eV, dipole −0.58 eV and work of separation 1.21 J/m², with a bare work function of 3.93 eV for LaCd and Cd–N nearest across (its joined cell's furthest atom, of La, moved 1.15 Å; less sure, for charge in r²SCAN's own bands and a slab that may have changed form)"], "bonding": "shortest distance across 2.34 Å (La–O, the film's atom first); contacts within 1.17 times their covalent radii and 0.7 Å of both atoms' shortest: La–O 9.7 per nm² at 2.34–2.90 Å, La–N 10.8 per nm² at 2.49–2.78 Å, La–Ta 4.3 per nm² at 3.03–3.20 Å", "structure": {"cell_A": [[4.082, 6.572, 0.0], [-10.044, 6.572, 0.0], [0.0, 0.0, 43.2]], "symbols": "O N O N Ta Ta Ta Ta N O N O O N O N Ta Ta Ta Ta N O N O O N O N Ta Ta Ta Ta N O N O O N O N Ta Ta Ta Ta N O N O O N O N Ta Ta Ta Ta N O N O O N O N Ta Ta Ta Ta N O N O O N O N Ta Ta Ta Ta N O N O O N O N Ta Ta Ta Ta N O N O O N O N Ta Ta Ta Ta N O N O O N O N Ta Ta Ta Ta N O N O O N O N Ta Ta Ta Ta N O N O O N O N Ta Ta Ta Ta N O N O O N O N Ta Ta Ta Ta N O N O O N O N Ta Ta Ta Ta N O N O Cd La Cd La Cd La Cd La Cd La Cd La Cd La Cd La Cd La Cd La Cd La Cd La Cd La Cd La Cd La Cd La Cd La Cd La", "substrate_atoms": 168, "positions_from_the_learned_potential_A": [[-4.13, 7.82, 6.7], [-7.03, 8.49, 6.9], [-1.97, 6.11, 7.03], [1.32, 5.19, 7.12], [-7.3, 6.61, 7.61], [3.07, 6.15, 7.65], [1.75, 3.25, 7.85], [-5.23, 8.99, 7.88], [-6.5, 10.66, 8.19], [-0.31, 3.18, 8.26], [-5.48, 7.25, 8.74], [-8.29, 7.98, 8.92], [-0.53, 5.62, 9.36], [3.71, 6.27, 9.58], [1.59, 3.9, 9.8], [-5.18, 9.47, 9.97], [-6.55, 10.93, 10.32], [-0.43, 3.87, 10.34], [-4.78, 7.44, 10.63], [-8.65, 6.98, 10.63], [-0.01, 1.86, 10.97], [-6.76, 7.42, 11.16], [-1.86, 5.05, 11.38], [2.42, 5.74, 11.64], [-7.02, 9.93, 12.07], [0.25, 4.06, 12.31], [-4.91, 8.28, 12.57], [-8.68, 7.26, 12.73], [-0.03, 2.15, 13.08], [-6.89, 8.23, 13.12], [-1.2, 5.23, 13.32], [1.99, 4.74, 13.37], [0.59, 6.2, 13.71], [-6.16, 11.76, 13.87], [1.71, 2.83, 14.14], [-1.06, 3.53, 14.37], [-0.46, 1.13, 14.81], [-6.21, 8.4, 15.05], [-1.32, 6.05, 15.32], [1.97, 5.03, 15.47], [0.57, 6.49, 15.82], [-6.28, 12.57, 15.86], [-7.66, 9.58, 16.06], [-4.47, 9.09, 16.11], [-5.87, 10.55, 16.45], [0.4, 2.96, 16.61], [-4.75, 7.18, 16.88], [-7.52, 7.88, 17.12], [0.14, 5.48, 17.55], [-2.63, 6.18, 17.79], [2.26, 3.83, 18.06], [-4.49, 9.38, 18.21], [-5.89, 10.84, 18.56], [0.28, 3.78, 18.61], [-4.08, 7.35, 18.8], [-7.95, 6.86, 18.85], [0.7, 1.75, 19.2], [-6.06, 7.3, 19.35], [-1.17, 4.95, 19.62], [3.12, 5.65, 19.86], [-6.31, 9.86, 20.32], [0.98, 3.97, 20.54], [-4.21, 8.15, 20.8], [-8.0, 7.16, 21.0], [0.67, 2.07, 21.29], [-6.21, 8.15, 21.31], [-0.49, 5.12, 21.48], [2.68, 4.66, 21.62], [1.26, 6.05, 22.1], [-5.47, 11.64, 22.2], [-7.63, 9.37, 22.37], [-0.34, 3.5, 22.64], [0.24, 1.06, 23.05], [-5.49, 8.35, 23.24], [-0.62, 6.05, 24.19], [2.72, 4.91, 24.13], [1.33, 6.54, 24.21], [-2.63, 5.82, 24.03], [-6.92, 9.42, 24.34], [-0.84, 2.47, 24.3], [-5.06, 10.04, 25.27], [1.13, 2.75, 24.89], [-3.77, 7.08, 25.19], [-6.75, 7.6, 25.51], [-1.15, 1.25, 6.7], [0.04, 8.49, 6.9], [-9.03, 6.11, 7.03], [-5.74, 5.19, 7.12], [-0.24, 6.61, 7.61], [-4.0, 6.15, 7.65], [-1.23, 9.82, 7.85], [-2.24, 2.42, 7.88], [-3.52, 4.09, 8.19], [-3.29, 9.76, 8.26], [1.58, 7.25, 8.74], [-1.23, 7.98, 8.92], [-7.6, 5.62, 9.36], [-3.35, 6.27, 9.58], [-5.47, 3.9, 9.8], [-2.19, 2.9, 9.97], [-3.57, 4.36, 10.32], [-3.41, 10.45, 10.34], [2.29, 7.44, 10.63], [-1.59, 6.98, 10.63], [-2.99, 8.43, 10.97], [0.3, 7.42, 11.16], [-4.84, 11.62, 11.38], [-4.64, 5.74, 11.64], [-4.04, 3.36, 12.07], [-2.73, 10.63, 12.31], [-1.93, 1.7, 12.57], [-1.62, 7.26, 12.73], [-3.01, 8.72, 13.08], [0.18, 8.23, 13.12], [-4.18, 11.81, 13.32], [-5.08, 4.74, 13.37], [-6.47, 6.2, 13.71], [-3.18, 5.18, 13.87], [-1.27, 9.4, 14.14], [-4.04, 10.1, 14.37], [-3.44, 7.71, 14.81], [0.85, 8.4, 15.05], [-8.39, 6.05, 15.32], [-5.1, 5.03, 15.47], [-6.49, 6.49, 15.82], [-3.3, 6.0, 15.86], [-0.6, 9.58, 16.06], [-1.49, 2.52, 16.11], [-2.89, 3.98, 16.45], [-2.58, 9.53, 16.61], [2.31, 7.18, 16.88], [-0.46, 7.88, 17.12], [-6.92, 5.48, 17.55], [-5.61, 12.75, 17.79], [-4.8, 3.83, 18.06], [-1.51, 2.81, 18.21], [-2.91, 4.27, 18.56], [-2.7, 10.35, 18.61], [-1.1, 0.78, 18.8], [-0.89, 6.86, 18.85], [-2.28, 8.32, 19.2], [1.01, 7.3, 19.35], [-4.15, 11.52, 19.62], [-3.94, 5.65, 19.86], [-3.33, 3.26, 20.33], [-2.02, 10.53, 20.54], [-1.22, 1.59, 20.84], [-0.89, 7.13, 20.97], [-2.32, 8.59, 21.25], [0.88, 8.12, 21.35], [-7.58, 5.12, 21.51], [-4.41, 4.65, 21.55], [-5.83, 6.1, 21.91], [-2.42, 5.05, 22.13], [-0.58, 9.31, 22.32], [-3.37, 9.97, 22.54], [-2.67, 7.55, 22.97], [-2.56, 1.81, 23.31], [-7.62, 5.76, 23.85], [-4.46, 4.93, 23.68], [-5.72, 6.49, 23.97], [-5.59, 12.57, 24.07], [-4.06, 3.0, 24.22], [-3.7, 8.91, 24.21], [-2.26, 3.9, 24.95], [-1.98, 9.62, 24.9], [-1.01, 0.7, 25.34], [0.2, 8.13, 25.61], [-5.03, 11.23, 36.5], [2.32, 4.11, 34.71], [-5.03, 11.24, 32.77], [2.35, 4.1, 30.97], [-4.95, 11.18, 29.11], [2.88, 5.02, 26.76], [-1.68, 9.04, 36.5], [-4.38, 8.49, 34.71], [-1.68, 9.05, 32.77], [-4.24, 8.46, 30.9], [-1.72, 9.15, 28.83], [-4.96, 8.12, 27.11], [1.67, 6.85, 36.5], [-1.03, 6.3, 34.71], [1.67, 6.86, 32.77], [-1.14, 6.33, 30.78], [1.54, 6.72, 29.14], [-1.04, 6.42, 26.7], [-7.07, 7.94, 36.5], [0.28, 0.82, 34.71], [-7.07, 7.96, 32.77], [0.13, 0.86, 30.78], [-7.11, 8.01, 29.37], [-9.05, 7.98, 26.82], [-3.72, 5.75, 36.5], [-6.42, 5.2, 34.71], [-3.72, 5.76, 32.77], [-6.36, 5.24, 30.77], [-3.76, 5.5, 28.81], [-7.27, 4.88, 26.3], [-0.37, 3.56, 36.5], [-3.07, 3.01, 34.71], [-0.37, 3.57, 32.77], [-3.08, 3.03, 30.91], [-0.02, 3.91, 28.82], [-2.51, 2.68, 27.21]], "relaxed_positions_A": [[-4.13, 7.82, 6.7], [-7.03, 8.49, 6.9], [-1.97, 6.11, 7.03], [1.32, 5.19, 7.12], [-7.3, 6.61, 7.61], [3.07, 6.15, 7.65], [1.75, 3.25, 7.85], [-5.23, 8.99, 7.88], [-6.5, 10.66, 8.19], [-0.31, 3.18, 8.26], [-5.48, 7.25, 8.74], [-8.29, 7.98, 8.92], [-0.53, 5.62, 9.36], [3.71, 6.27, 9.58], [1.59, 3.9, 9.8], [-5.18, 9.47, 9.97], [-6.55, 10.93, 10.32], [-0.43, 3.87, 10.34], [-4.78, 7.44, 10.63], [-8.65, 6.98, 10.63], [-0.01, 1.86, 10.97], [-6.76, 7.42, 11.16], [-1.86, 5.05, 11.38], [2.42, 5.74, 11.64], [-7.02, 9.93, 12.07], [0.25, 4.06, 12.31], [-4.91, 8.28, 12.57], [-8.68, 7.26, 12.73], [-0.03, 2.15, 13.08], [-6.89, 8.23, 13.12], [-1.2, 5.23, 13.32], [1.99, 4.74, 13.37], [0.59, 6.2, 13.71], [-6.16, 11.76, 13.87], [1.71, 2.83, 14.14], [-1.06, 3.53, 14.37], [-0.46, 1.13, 14.81], [-6.21, 8.4, 15.05], [-1.32, 6.05, 15.32], [1.97, 5.03, 15.47], [0.57, 6.49, 15.82], [-6.28, 12.57, 15.86], [-7.66, 9.58, 16.06], [-4.47, 9.09, 16.11], [-5.87, 10.55, 16.45], [0.4, 2.96, 16.61], [-4.75, 7.18, 16.88], [-7.52, 7.88, 17.12], [0.14, 5.48, 17.55], [-2.63, 6.18, 17.79], [2.26, 3.83, 18.06], [-4.49, 9.38, 18.21], [-5.89, 10.84, 18.56], [0.28, 3.78, 18.61], [-4.08, 7.35, 18.8], [-7.95, 6.86, 18.85], [0.7, 1.75, 19.2], [-6.06, 7.3, 19.35], [-1.17, 4.95, 19.62], [3.12, 5.65, 19.86], [-6.31, 9.85, 20.3], [0.97, 3.99, 20.52], [-4.2, 8.16, 20.78], [-8.0, 7.15, 20.97], [0.68, 2.08, 21.28], [-6.2, 8.14, 21.3], [-0.48, 5.13, 21.53], [2.7, 4.64, 21.65], [1.31, 6.07, 22.04], [-5.43, 11.64, 22.16], [-7.65, 9.34, 22.36], [-0.37, 3.46, 22.58], [0.18, 1.07, 23.02], [-5.49, 8.36, 23.2], [-0.57, 5.84, 23.87], [2.76, 4.93, 23.99], [1.28, 6.5, 24.14], [-2.72, 5.85, 24.01], [-6.94, 9.39, 24.33], [-0.88, 2.46, 24.31], [-5.05, 10.07, 25.27], [1.13, 2.75, 24.81], [-3.93, 7.09, 25.11], [-6.79, 7.63, 25.47], [-1.15, 1.25, 6.7], [0.04, 8.49, 6.9], [-9.03, 6.11, 7.03], [-5.74, 5.19, 7.12], [-0.24, 6.61, 7.61], [-4.0, 6.15, 7.65], [-1.23, 9.82, 7.85], [-2.24, 2.42, 7.88], [-3.52, 4.09, 8.19], [-3.29, 9.76, 8.26], [1.58, 7.25, 8.74], [-1.23, 7.98, 8.92], [-7.6, 5.62, 9.36], [-3.35, 6.27, 9.58], [-5.47, 3.9, 9.8], [-2.19, 2.9, 9.97], [-3.57, 4.36, 10.32], [-3.41, 10.45, 10.34], [2.29, 7.44, 10.63], [-1.59, 6.98, 10.63], [-2.99, 8.43, 10.97], [0.3, 7.42, 11.16], [-4.84, 11.62, 11.38], [-4.64, 5.74, 11.64], [-4.04, 3.36, 12.07], [-2.73, 10.63, 12.31], [-1.93, 1.7, 12.57], [-1.62, 7.26, 12.73], [-3.01, 8.72, 13.08], [0.18, 8.23, 13.12], [-4.18, 11.81, 13.32], [-5.08, 4.74, 13.37], [-6.47, 6.2, 13.71], [-3.18, 5.18, 13.87], [-1.27, 9.4, 14.14], [-4.04, 10.1, 14.37], [-3.44, 7.71, 14.81], [0.85, 8.4, 15.05], [-8.39, 6.05, 15.32], [-5.1, 5.03, 15.47], [-6.49, 6.49, 15.82], [-3.3, 6.0, 15.86], [-0.6, 9.58, 16.06], [-1.49, 2.52, 16.11], [-2.89, 3.98, 16.45], [-2.58, 9.53, 16.61], [2.31, 7.18, 16.88], [-0.46, 7.88, 17.12], [-6.92, 5.48, 17.55], [-5.61, 12.75, 17.79], [-4.8, 3.83, 18.06], [-1.51, 2.81, 18.21], [-2.91, 4.27, 18.56], [-2.7, 10.35, 18.61], [-1.1, 0.78, 18.8], [-0.89, 6.86, 18.85], [-2.28, 8.32, 19.2], [1.01, 7.3, 19.35], [-4.15, 11.52, 19.62], [-3.94, 5.65, 19.86], [-3.34, 3.26, 20.29], [-2.01, 10.54, 20.52], [-1.22, 1.6, 20.8], [-0.89, 7.13, 20.96], [-2.3, 8.6, 21.27], [0.88, 8.12, 21.34], [-7.55, 5.13, 21.52], [-4.39, 4.65, 21.57], [-5.79, 6.13, 21.89], [-2.45, 5.03, 22.11], [-0.56, 9.31, 22.32], [-3.36, 9.98, 22.52], [-2.62, 7.58, 22.98], [-2.55, 1.78, 23.28], [-7.62, 5.78, 23.75], [-4.51, 4.88, 23.72], [-5.7, 6.49, 23.98], [-5.55, 12.6, 24.02], [-4.07, 2.94, 24.26], [-3.76, 8.95, 24.2], [-2.33, 3.82, 25.03], [-2.0, 9.58, 24.92], [-1.0, 0.73, 25.35], [0.08, 7.84, 25.44], [-5.03, 10.61, 36.54], [2.32, 3.49, 34.75], [-5.03, 10.62, 32.81], [2.45, 3.37, 30.75], [-4.8, 10.83, 29.12], [3.15, 5.05, 26.62], [-1.68, 8.42, 36.54], [-4.38, 7.87, 34.75], [-1.68, 8.43, 32.81], [-4.33, 7.86, 30.85], [-1.72, 8.69, 28.77], [-4.97, 8.08, 27.15], [1.67, 6.23, 36.54], [-1.03, 5.68, 34.75], [1.67, 6.24, 32.81], [-1.31, 5.91, 30.69], [1.42, 6.03, 29.19], [-1.03, 5.69, 26.52], [-7.07, 7.32, 36.54], [0.28, 0.2, 34.75], [-7.07, 7.34, 32.81], [0.14, 0.33, 30.75], [-7.09, 6.87, 29.2], [-8.94, 8.07, 26.78], [-3.72, 5.13, 36.54], [-6.42, 4.58, 34.75], [-3.72, 5.14, 32.81], [-6.3, 4.48, 30.98], [-3.98, 5.04, 28.72], [-7.18, 4.87, 26.27], [-0.37, 2.94, 36.54], [-3.07, 2.39, 34.75], [-0.37, 2.95, 32.81], [-3.03, 2.44, 30.83], [-0.25, 3.42, 29.03], [-2.62, 2.09, 27.16]], "largest_force_eV_per_A": 0.063}, "notes_on_the_results": {"warnings": ["The Fermi level has reached r²SCAN's own conduction band, whose carriers hold it back, so the barriers are less sure. The edges are read just behind the relaxed atoms.", "The joined cell has rearranged, moving an atom of La in LaCd by 1.8 Å, and another search could end elsewhere.", "The crystals have begun to react or mix, and the values include that. These atoms have lost at least half of their shortest bonds to their own crystal, and are bonded to the other: 1 La of LaCd (from Cd to N) and 1 La of LaCd (from Cd to O).", "In the joined cell, through much of the slab of LaCd, some distances between neighbours have changed by about 0.4 Å beyond any strain, so it may no longer have the structure that is named."]}, "run_times": ["structure search with the learned potential PET-MAD and D3 (204 atoms): 487 s on 16 vCPUs (AMD EPYC).", "r²SCAN+rVV10 potentials and edges of a bulk crystal in our DFT code (12 atoms): 6 s on 16 vCPUs (AMD EPYC).", "HSE06 band edges of a bulk crystal in our DFT code (12 atoms): 8 s on 16 vCPUs (AMD EPYC).", "r²SCAN+rVV10 relaxation of a slab in our DFT code, 2 runs (168 to 204 atoms): 149 to 1,715 s each on 16 vCPUs (AMD EPYC).", "r²SCAN+rVV10 single point of a slab in our DFT code (204 atoms): 281 s on 60 vCPUs (Intel Xeon).", "r²SCAN+rVV10 single point of a slab in our DFT code (168 atoms): 291 s on 16 vCPUs (AMD EPYC).", "r²SCAN+rVV10 relaxation of a slab in our DFT code, 3 runs (36 to 204 atoms): 134 to 5,068 s each on 16 vCPUs (Intel Xeon).", "r²SCAN+rVV10 single point of a slab in our DFT code, 2 runs (36 atoms): 165 to 213 s each on 16 vCPUs (Intel Xeon).", "r²SCAN+rVV10 single point of a slab in our DFT code (204 atoms): 1,685 s on 60 vCPUs (Intel Xeon)."]}